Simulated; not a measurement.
{"formula": "Ba3Ge4As6", "space_group": "P2_1/m", "property": "Bader charges", "method": {"name": "r²SCAN+rVV10, with Bader's analysis of the density", "program": "our DFT code", "known_error": "In our tests on over 100 crystals, our DFT code's and VASP's mean charges of an element differed by 0.01 e in the median, and by about 0.3 e at most, in perchlorates, where our DFT code's match a calculation with all the electrons."}, "notes": ["Sites are numbered by element in the order of the structure's list, and are given only where an element's atoms differ by 0.05 e or more.", "A Bader charge is not an oxidation state: in a salt it's usually smaller, and in an alloy it also counts how the atoms share the space.", "Our own script averages the atoms' charges, and gives any maximum of the density on a bond between two like atoms of a non-metal or metalloid to those atoms."], "caution": "The crystal's structure or ground state is in some doubt; see the notes after the results.", "structure": {"cell": {"a": 7.963, "b": 7.505, "c": 12.033, "beta": 99.57}, "sites": [["Ba", "2e", 0.0043, 0.25, 0.0202], ["Ba", "2e", 0.4136, 0.25, 0.6506], ["Ba", "2e", 0.9064, 0.25, 0.6347], ["Ge", "2e", 0.3195, 0.25, 0.3003], ["Ge", "2e", 0.8308, 0.25, 0.302], ["Ge", "4f", 0.4768, 0.576, 0.9088], ["As", "2e", 0.1086, 0.25, 0.4263], ["As", "2e", 0.6032, 0.25, 0.421], ["As", "4f", 0.1958, 0.0137, 0.8174], ["As", "4f", 0.2868, 0.5136, 0.1814]], "relaxed_in": "r²SCAN+rVV10", "starting_structure": "a guess, made by putting other elements into another crystal's structure, and relaxing or resizing it with learned potentials"}, "values": {"mean_charges_e": {"Ba": 1.37, "Ge": 0.35, "As": -0.92}, "charges_of_unlike_sites_e": {"Ge1": 0.48, "Ge2": 0.46, "Ge3": 0.23, "As1": -0.98, "As2": -0.94, "As3": -0.9, "As4": -0.9}, "mean_basin_volumes_Å3": {"Ba": 27.9, "Ge": 19.7, "As": 32.1}}, "ground_state": {"method": "r²SCAN+rVV10", "program": "our DFT code", "energy_above_hull_meV_per_atom": 6, "magnetic_order": "none"}, "notes_on_the_results": {"notes": ["The remaining notes are on the crystal's structure and ground state.", "In r²SCAN+rVV10, a gap as narrow as this crystal's is often half the real one, or less."]}, "run_times": {"this_property": ["Our DFT code, r²SCAN+rVV10 single point with Bader charges (26 atoms, 60 k-points): 58 s on 16 vCPUs (Intel Xeon)."]}}